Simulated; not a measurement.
{"film": "amorphous In–Ga–Zn oxide (In:Ga:Zn = 2:1:3)", "defect": "a doubly ionised oxygen vacancy", "series": "Oxygen vacancies in whole cells of amorphous In–Ga–Zn oxides, from film to film", "method": "Plane-wave PAW DFT in our DFT code, at the one k-point (¼, ¼, ¼) and at the film's own fixed lattice. r²SCAN found the structures, with the middle of a smooth cutoff at 330 eV in the searches and then at 540 eV. HSE06, DD-PBE0 and HISS are single points at those structures, at 510 eV. DD-PBE0 has 1/ε∞ = 0.26 of exact exchange, by the film's calculated ε∞, and HISS is a double range-separated hybrid. An even number of electrons was relaxed without spin, and then tested for a lower magnetic state in r²SCAN, but not in the hybrids. \"HSE06, relaxed\" has each structure converged again in HSE06. The search alone was at the k-point (½, ½, ½). A site is named by the metals about its O in the perfect film. A vacancy's site is the O's place that is left over when all O are matched to those by the least movement. The vacancy was relaxed at every O, and again with each near O halfway into it. Further starts came from a learned potential, which relaxed nine hard shakes at every O, and annealed the 16 lowest sites for 16 ps at up to 900 K. The neutral vacancy was relaxed at every O and about the lowest ionised forms, with metals drawn together, but had no anneal of its own, which may raise the level. A neutral form counts only if it keeps its electrons, though one that gives them to the conduction band may lie lower. A minimum or a hop wasn't kept if its atoms that move over 0.5 Å (16 or more, for a neutral form) form a chain across the cell, and so join their own images. A glass can relax for good when it's disturbed. So at low or limiting minima the defect was undone and the film relaxed, and any gain of over 0.05 eV was added back there, and at each minimum that is nearer to that film than to the first. That test can miss a gain, so a low site may still owe some of its depth to one. It can also find a gain that a form hadn't taken, which puts that form too high. A vacancy's O was put back in its own place and in other holes, 24 of them for the lowest sites. Hops between those minima were then tried in rounds, the likeliest to carry the flow first, by nudged elastic bands, and each saddle was converged and relaxed down both sides. It gets the lesser of their gains, and lies no lower than either. A converged elastic band also joins its own ends, at its top, and a low one that failed to was run longer, with twice the images. A band can step over a narrow saddle or a gain, or pass through a minimum or a hop that spans the cell, and so may join its ends too low. A minimum's chain across the cell was counted from the first film. But once the search had ended, up to two refused minima of charge +2 were tested further, if they lay over 0.05 eV under the lowest and had no chain as counted from a film that had relaxed for good. Each was kept if it stayed that low after more tests for a gain, and also after allowing for its change against plain vacancies in a cell four times as large. A gain that those tests found was also added back at any kept minimum that is nearer to its film than to every earlier one. The long-range barrier is the top of the lowest way that was found from a site to its own periodic image, over the cell's lowest site, without the zero-point energy. The diffusivity D is that of one defect in equilibrium on the whole periodic network, as the mean of three axes. The search aims at the lowest way in any direction, so D is often that of one channel, which repeats from cell to cell. Rates are from harmonic transition-state theory with quantum modes and no thermal expansion, times Skodje and Truhlar's tunnelling factor for a parabolic barrier. A prefactor is one saddle's rate divided by exp(−barrier/kT), so it includes the zero-point energy, which the barrier leaves out. Every method's rate has r²SCAN's prefactor, in which any other mode within 15 cm⁻¹ of zero counts as 15. The modes are the whole cell's, at the search's settings. A site's share of the time includes its vibrations' free energy, and a rate from the lowest site counts only for that site's share. Only the sites and saddles that matter most were converged at 540 eV, and have their own hybrids and modes. The rest keep the search's energies, moved as those moved on average, though a hybrid can reorder them by a few tenths of an eV. A linear fit of ours, of the hybrids' energies to interatomic distances, then picked any further minima of charge +2 that a hybrid might put under the lowest, and up to three of those were converged too. One was passed over if it lay in another relaxed film, or if its own or a neighbour's undoing showed a gain in r²SCAN, or by that fit one of over half its depth in a hybrid. No value is the fit's. It also picked saddles to converge, where their assumed heights made a hybrid's way across seem too low or too high. A step's free energy is never taken as lower than that of either end. Where unconverged minima more than halved D in that way, the weightiest were converged too. A missed hop would make D too low, and a missed deeper site too high. A real film also has rarer and deeper sites than one cell, and other defects that trap, so fewer defects should move more slowly there. A formation energy has the Fermi level at the same method's conduction edge, with the atoms at rest, counts O from ½O₂ and H from ½H₂, and has Kumagai and Oba's correction for a charge's images, as the mean over the cell's converged structures at that charge. The level is the Fermi level at which the lowest forms that were found at the two charges tie, wherever they lie in the cell. It's counted from that edge, so one in the gap is negative. D is the vacancy's, as the net flow of O that it carries, and not a tracer's. D at the edge is for the Fermi level at the conduction edge, if the ionised vacancy freely becomes the cell's lowest neutral one, which is assumed not to move. That one's hops would raise it, and a lower neutral form would lower it. It leaves out the charge +1, and the change in vibrations between those two. In, Ga and Zn count as bonded to O within 2.65, 2.35 and 2.5 Å, and to H within 2.45, 2.2 and 2.25. A bond to O is broken or made if it passes that by 0.15 Å on both sides.", "film's_making": "The film is modelled by 7 cubic, periodic and stoichiometric cells of 162 atoms, with no surface and no hydrogen of their own. A learned potential cooled each from a melt, at 10 K/ps from 1,900 to 700 K, at no pressure. 3 more of this film's cells were dropped for beginning to crystallise. r²SCAN relaxed the cells to zero pressure, though a cube keeps a shear stress of about 1 GPa, and aged them: it put a vacancy (neutral, and +2) or a proton at each O, or a hydride beside each metal atom, relaxed, undid that and relaxed again, and kept any form that was over 0.04 eV lower with no O–O or metal–metal bond. A wider search can still find lower ones. A sputtered or ALD film isn't made so, and its structure may differ.", "known_errors": "An ionised vacancy's change fills much of so small a cell, so one cell's figures are rough. In six cells of different compositions, r²SCAN's search went on with more starts at every O, about 65% more hops and a longer anneal at 1,000 K. That found a lower way across in three, by 0.10 to 0.32 eV, and moved the barrier by 0.13 eV (root mean square; 9%) and D at 300 °C by 0.9 of a decade. In 12 cells the lowest site and the two weightiest saddles were converged again in a cell eight times as large, in r²SCAN at the lower cutoff and with no new search. The heights of 19 saddles moved by 0.27 eV (root mean square; 19% of the mean barrier), and by up to 0.8, while 5 didn't converge. None of those cells was of lowered density. A minimum that is nearer to several relaxed films than to the first takes the greatest of their gains, which may be too much. At the search's own sites every method takes r²SCAN's gain, which the lowest has in about a third of the cells. Some of a site's depth in a hybrid may be a gain of the film's that r²SCAN lacks. The remaining tests were of single hops in such films. At the full cutoff and with opposite finite differences, 12 hops' r²SCAN prefactors moved by 0.08 of a decade (root mean square; 20%), but the harmonic approximation itself wasn't tested. At the same structures, 31 r²SCAN barriers differed in VASP by 0.05 eV (root mean square; 6%). Against the RPA at the same structures, 36 barriers of defects with H were on average 12% lower in r²SCAN, and 7 to 8% in HSE06 and DD-PBE0, while HISS's scattered by 12%. For 24 of bare vacancies, the root mean square difference was 5% in HSE06 and DD-PBE0, 10% in r²SCAN and 14% in HISS.", "lab_check": "We found no measured barrier or rate that is known to be this defect's, so these values are unchecked. Models of films' anneals and transistors' drift that were built on like calculations have missed their tests against measurements.", "cell": {"name": "cell 3", "atoms": "In24 Ga12 Zn36 O90", "side_Å": 12.69, "film's_density_g/cm³": 6.06, "defects_per_cm³": "5e+20"}, "search": "662 relaxations and 630 tried hops gave 582 minima and 368 saddles that were kept. Of those, 5 sites and 8 tops were converged at 540 eV and kept, which in r²SCAN at 300 °C have 99% of the defect's time and 95% of the resistance. The main ones are given.", "lowest_sites": [{"site": "O 100 (InGaZn)", "film's_change": {"furthest_move": "O by 1.52 Å", "move_over_0.5_Å": "11 O, 4 Zn, 1 In and 1 Ga", "bonds_broken": "5 In–O, 2 Ga–O and 6 Zn–O", "bonds_made": "5 In–O, 2 Ga–O and 7 Zn–O"}, "over_the_lowest_eV": {"r²SCAN": 0.0, "HSE06": 0.02, "DD-PBE0": 0.02, "HISS": 0.08, "HSE06, relaxed": 0.01}, "share_of_the_defect's_time_in_r²SCAN": {"100 °C": "11%", "400 °C": "8%"}, "notes": ["Here or in a minimum beside it the film itself has relaxed for good, for which 0.06 eV, from the search, was added to every method's energy."]}, {"site": "O 100 (InGaZn)", "film's_change": {"furthest_move": "O by 1.54 Å", "move_over_0.5_Å": "11 O, 6 Zn, 2 In and 1 Ga", "bonds_broken": "5 In–O, 2 Ga–O and 7 Zn–O", "bonds_made": "5 In–O, 2 Ga–O and 9 Zn–O"}, "over_the_lowest_eV": {"r²SCAN": 0.03, "HSE06": 0.0, "DD-PBE0": 0.0, "HISS": 0.0, "HSE06, relaxed": 0.0}, "share_of_the_defect's_time_in_r²SCAN": {"100 °C": "3%", "400 °C": "4%"}, "notes": ["Here or in a minimum beside it the film itself has relaxed for good, for which 0.06 eV, from the search, was added to every method's energy."]}, {"site": "O 100 (InGaZn)", "film's_change": {"furthest_move": "O by 1.56 Å", "move_over_0.5_Å": "5 O, 3 Zn and 1 In", "bonds_broken": "3 In–O, 1 Ga–O and 4 Zn–O", "bonds_made": "3 In–O, 2 Ga–O and 5 Zn–O"}, "over_the_lowest_eV": {"r²SCAN": 0.05, "HSE06": 0.17, "DD-PBE0": 0.18, "HSE06, relaxed": 0.18}, "share_of_the_defect's_time_in_r²SCAN": {"100 °C": "82%", "400 °C": "72%"}}], "lowest_way_across_in_r²SCAN": {"steps": 14, "sites": "O 84 (InGaZn2), O 127 (GaZn3), O 100 (InGaZn), O 85 (InGaZn), O 115 (Ga2Zn), O 84 (InGaZn2)"}, "limiting_steps": [{"step": "O moves into the vacancy", "top": "a saddle", "sites": ["Ga2Zn", "InGaZn2"], "O_moves_Å": 2.39, "film's_change": {"furthest_move": "O by 2.39 Å", "move_over_0.5_Å": "4 O, 1 Ga and 1 Zn", "bonds_broken": "2 In–O, 1 Ga–O and 3 Zn–O", "bonds_made": "2 Ga–O and 3 Zn–O"}, "moving_O's_metals": "Ga at 1.90 Å (5 O), Zn at 1.96 Å (3 O), Zn at 2.02 Å (5 O)", "imaginary_wavenumber_cm⁻¹": 29, "over_the_lowest_site_eV": {"r²SCAN": 1.41, "HSE06": 1.53, "HSE06, relaxed": 1.54}, "prefactor_from_r²SCAN's_lowest_site_THz": {"100 °C": 750.0, "200 °C": 590.0, "300 °C": 510.0, "400 °C": 470.0}, "share_of_the_network's_resistance_in_r²SCAN": {"100 °C": "31%", "400 °C": "38%"}}, {"step": "O moves into the vacancy", "top": "a saddle", "sites": ["Ga2Zn", "InGaZn2"], "O_moves_Å": 1.89, "film's_change": {"furthest_move": "O by 1.89 Å", "move_over_0.5_Å": "3 O, 2 Zn, 1 In and 1 Ga", "bonds_broken": "2 In–O, 1 Ga–O and 1 Zn–O", "bonds_made": "1 In–O, 1 Ga–O and 2 Zn–O"}, "moving_O's_metals": "Ga at 1.88 Å (5 O), Zn at 2.02 Å (4 O), In at 2.61 Å (5 O)", "imaginary_wavenumber_cm⁻¹": 87, "over_the_lowest_site_eV": {"r²SCAN": 1.34, "HSE06": 1.46, "DD-PBE0": 1.48, "HISS": 1.67, "HSE06, relaxed": 1.47}, "prefactor_from_r²SCAN's_lowest_site_THz": {"100 °C": 84.0, "200 °C": 75.0, "300 °C": 71.0, "400 °C": 69.0}, "share_of_the_network's_resistance_in_r²SCAN": {"100 °C": "27%", "400 °C": "18%"}, "sets_the_barrier_in": ["r²SCAN"], "notes": ["Here or in a minimum beside it the film itself has relaxed for good, for which 0.07 eV, from the search, was added to every method's energy."]}, {"step": "O moves into the vacancy", "top": "a saddle", "sites": ["Ga2Zn", "InGaZn2"], "O_moves_Å": 1.75, "film's_change": {"furthest_move": "O by 1.75 Å", "move_over_0.5_Å": "3 O, 2 Zn, 1 Ga and 1 In", "bonds_broken": "2 In–O, 1 Ga–O and 1 Zn–O", "bonds_made": "1 Ga–O and 3 Zn–O"}, "moving_O's_metals": "Ga at 1.88 Å (5 O), Zn at 2.02 Å (4 O), In at 2.60 Å (5 O)", "imaginary_wavenumber_cm⁻¹": 85, "over_the_lowest_site_eV": {"r²SCAN": 1.34, "HSE06": 1.43, "DD-PBE0": 1.44, "HISS": 1.6, "HSE06, relaxed": 1.44}, "prefactor_from_r²SCAN's_lowest_site_THz": {"100 °C": 79.0, "200 °C": 74.0, "300 °C": 71.0, "400 °C": 70.0}, "share_of_the_network's_resistance_in_r²SCAN": {"100 °C": "25%", "400 °C": "18%"}, "notes": ["Here or in a minimum beside it the film itself has relaxed for good, for which 0.07 eV, from the search, was added to every method's energy."]}, {"step": "O moves into the vacancy", "top": "a saddle", "sites": ["Ga2Zn", "InGaZn2"], "O_moves_Å": 1.77, "film's_change": {"furthest_move": "O by 1.77 Å", "move_over_0.5_Å": "1 O, 1 Ga and 1 Zn", "bonds_broken": "1 Ga–O and 2 Zn–O", "bonds_made": "1 Ga–O and 1 Zn–O"}, "moving_O's_metals": "Ga at 1.86 Å (5 O), In at 2.15 Å (5 O)", "atoms_within_3.5_Å_of_the_moving_O_xyz": "O 0.00 0.00 0.00; Ga 1.79 0.43 0.28; In -0.13 -1.66 1.35; O 2.01 -1.46 0.76; Ga 0.05 -1.88 -1.83; O 1.63 2.28 -0.30; O -0.54 -2.77 -0.36; Zn 0.22 2.64 -1.44; O -0.56 -0.59 -2.93; Zn -2.11 0.32 -2.32; Zn -3.01 -0.09 1.05; O -2.04 -1.38 2.03; O 2.23 1.12 2.03; O -3.10 0.63 -0.75; O 1.83 -2.12 -1.99", "imaginary_wavenumber_cm⁻¹": 105, "over_the_lowest_site_eV": {"r²SCAN": 1.39, "HSE06": 1.42, "DD-PBE0": 1.42, "HISS": 1.48, "HSE06, relaxed": 1.43}, "prefactor_from_r²SCAN's_lowest_site_THz": {"100 °C": 9.2, "200 °C": 10.0, "300 °C": 11.0, "400 °C": 11.0}, "share_of_the_network's_resistance_in_r²SCAN": {"100 °C": "1%", "400 °C": "1%"}, "sets_the_barrier_in": ["HSE06", "DD-PBE0", "HISS", "HSE06, relaxed"], "notes": ["Here or in a minimum beside it the film itself has relaxed for good, for which 0.07 eV, from the search, was added to every method's energy."]}], "long-range_barrier_eV": {"r²SCAN": 1.34, "HSE06": 1.42, "DD-PBE0": 1.42, "HISS": 1.48, "HSE06, relaxed": 1.43}, "its_range_across_methods": {"eV": 0.14, "percent_of_their_mean": 10}, "that_barrier_plus_the_lowest_site's_formation_energy_eV": {"r²SCAN": 2.78, "HSE06": 2.83, "DD-PBE0": 3.52, "HISS": 3.62, "HSE06, relaxed": 2.9}, "plainly_relaxed_vacancies_over_the_lowest_site_in_r²SCAN_eV": {"least": 0.54, "median": 1.66}, "level_(+2/0)_between_the_lowest_forms,_from_the_conduction_edge_eV": {"r²SCAN": 0.76, "HSE06": 0.64, "DD-PBE0": 0.31, "HISS": 0.44, "HSE06, relaxed": 0.61}, "diffusivity": {"100 °C": {"log10_of_D_in_cm²/s": {"r²SCAN": -18.9, "HSE06": -19.8, "DD-PBE0": -19.9, "HISS": -21.5, "HSE06, relaxed": -19.9}, "range_in_decades": 2.7, "log10_of_D_at_the_edge": "the same"}, "200 °C": {"log10_of_D_in_cm²/s": {"r²SCAN": -15.1, "HSE06": -15.8, "DD-PBE0": -15.9, "HISS": -17.3, "HSE06, relaxed": -15.8}, "range_in_decades": 2.3, "log10_of_D_at_the_edge": "the same"}, "300 °C": {"log10_of_D_in_cm²/s": {"r²SCAN": -12.6, "HSE06": -13.2, "DD-PBE0": -13.3, "HISS": -14.5, "HSE06, relaxed": -13.2}, "range_in_decades": 1.9, "log10_of_D_at_the_edge": "the same"}, "400 °C": {"log10_of_D_in_cm²/s": {"r²SCAN": -10.9, "HSE06": -11.3, "DD-PBE0": -11.4, "HISS": -12.6, "HSE06, relaxed": -11.4}, "range_in_decades": 1.7, "log10_of_D_at_the_edge": "the same"}}, "Arrhenius_fit_of_D": {"activation_energy_eV": {"r²SCAN": 1.32, "HSE06": 1.4, "DD-PBE0": 1.41, "HISS": 1.49, "HSE06, relaxed": 1.41}, "log10_of_D0_in_cm²/s": {"r²SCAN": -1.0, "HSE06": -0.8, "DD-PBE0": -0.9, "HISS": -1.5, "HSE06, relaxed": -0.8}}, "notes": ["The defect was undone at 63 minima of charge +2, and gains of up to 0.06 eV were added back at 163 of all 582.", "At 540 eV, 1 of the search's low minima became the same structure as another, which is counted once.", "The closing checks raised the way's top by 0.06 eV in r²SCAN, and no other way was tried after that."], "run_times": ["rough r²SCAN relaxations of a search, in our DFT code, 182 runs (162 atoms): 48 to 1,129 s each on 4 vCPUs (AMD EPYC, Intel Xeon).", "rough r²SCAN searches for saddles, from guesses or nudged elastic bands, with their descents, in our DFT code, 360 runs (161 atoms): 115 to 3,773 s each on 4 vCPUs (AMD EPYC, Intel Xeon).", "rough r²SCAN searches for saddles, from guesses or nudged elastic bands, with their descents, in our DFT code, 57 runs (161 atoms): 23 to 129 s each on one H200.", "rough r²SCAN searches for saddles, from guesses or nudged elastic bands, with their descents, in our DFT code, 3 runs (161 atoms): 51 to 153 s each on one H100.", "rough r²SCAN relaxations of a search, in our DFT code, 32 runs (162 atoms): 8 to 28 s each on one H200.", "rough r²SCAN relaxations of a search, in our DFT code (162 atoms): 10 s on one H100.", "rough r²SCAN nudged elastic bands with twice the images, and their saddles and descents, in our DFT code (161 atoms): 538 s on 8 vCPUs (AMD EPYC).", "r²SCAN relaxation and single point, in our DFT code, 7 runs (161 atoms): 150 to 488 s each on 8 vCPUs (AMD EPYC, Intel Xeon).", "single points in HSE06, DD-PBE0, HISS, with the search for lower states, in our DFT code, 3 runs (161 atoms): 38 to 42 s each on one H100.", "HSE06 relaxation and single point, in our DFT code, 6 runs (161 atoms): 443 to 2,297 s each on 16 vCPUs (AMD EPYC, Intel Xeon).", "the whole cell's rough r²SCAN force constants, by finite differences, in our DFT code, 7 runs (161 atoms): 123 to 198 s each on one H100.", "single points in HSE06, DD-PBE0, HISS, with the search for lower states, in our DFT code, 11 runs (161 atoms): 706 to 3,564 s each on 16 vCPUs (AMD EPYC, Intel Xeon).", "the whole cell's rough r²SCAN force constants, by finite differences, in our DFT code, 6 runs (161 atoms): 6,043 to 15,703 s each on 4 vCPUs (AMD EPYC, Intel Xeon).", "r²SCAN saddle search and single point, in our DFT code, 7 runs (161 atoms): 177 to 584 s each on 8 vCPUs (AMD EPYC, Intel Xeon).", "HSE06 saddle search and single point, in our DFT code (161 atoms): 45 s on one H100.", "HSE06 saddle search and single point, in our DFT code, 6 runs (161 atoms): 520 to 1,237 s each on 16 vCPUs (AMD EPYC).", "HSE06 relaxation and single point, in our DFT code (161 atoms): 22 s on one H100.", "the molecule O₂ in each method, in our DFT code (2 atoms): 46 s on one H200."]}